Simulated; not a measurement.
{"series": "Adsorption of the compounds MMe3 on bare hexagonal La₂O₃(0001)", "what_changes": "the central atom M", "about": "These values are gathered from the members' own records, and the series may have further members that aren't given here. A pair of members is compared in the methods that have both. The methods disagree on it if two put it in opposite orders, each by more than any stated margin, and it's otherwise too close to tell if one is within that margin. Signs are counted likewise. A percentage is null where the mean size is within the margin. Agreement between methods doesn't show that they're right.", "quantities": [{"quantity": "adsorption energy, in eV", "methods_and_checks": ["Plane-wave PAW DFT, with one adsorbate in a periodic slab's cell. A learned potential proposed the poses, r²SCAN+rVV10 relaxed the best, and the other functionals took its lowest structure, which they relaxed again on metals and left as it was elsewhere, so another form may be lower in them. Each value is for the lowest structure found in which the adsorbate stays whole, counted from the clean slab and the free adsorbate, and is negative for binding. A member that reacted in every start, or in effect in its lowest structure, is missing. Reactions weren't searched for and no barrier was calculated, so a member with no remark on a lower product may be only metastable too. Members can also differ in their cell, as each one's coverage shows, and unlike surfaces in their slab's thickness and in how fully they're ended."], "members": [{"member": "AlMe3", "note": "0.8 per nm²; Al bonded to the surface's O at 1.81 Å; counted from the monomer, though its vapour can be largely dimers; its class is unchecked against measurements", "r²SCAN+rVV10": -2.55, "rev-vdW-DF2": -2.15, "RPBE-D3": -1.95, "HSE06-D3": -2.81, "ωB97M-V": -2.56}, {"member": "GaMe3", "note": "0.8 per nm²; Ga bonded to the surface's O at 1.97 Å; its class is unchecked against measurements", "r²SCAN+rVV10": -1.85, "rev-vdW-DF2": -1.47, "RPBE-D3": -1.27, "HSE06-D3": -2.07, "ωB97M-V": -1.85}, {"member": "InMe3", "note": "0.8 per nm²; In bonded to the surface's O at 2.21 Å; its class is unchecked against measurements", "r²SCAN+rVV10": -1.73, "rev-vdW-DF2": -1.36, "RPBE-D3": -1.15, "HSE06-D3": -1.95, "ωB97M-V": -1.74}], "agreement": {"margin": 0.05, "all methods": {"on_each_member's_sign": {"agree": 3, "disagree": 0}, "on_each_pair's_order": {"agree": 3, "disagree": 0}}, "rev-vdW-DF2 against r²SCAN+rVV10": {"on_each_member's_sign": {"agree": 3, "disagree": 0}, "on_each_pair's_order": {"agree": 3, "disagree": 0}, "mean_difference": 0.383, "mean_absolute_difference_as_percent_of_the_mean_size": 18.8, "mean_absolute_difference_in_changes_between_members_as_percent_of_their_mean_size": 3.7}, "RPBE-D3 against r²SCAN+rVV10": {"on_each_member's_sign": {"agree": 3, "disagree": 0}, "on_each_pair's_order": {"agree": 3, "disagree": 0}, "mean_difference": 0.587, "mean_absolute_difference_as_percent_of_the_mean_size": 28.7, "mean_absolute_difference_in_changes_between_members_as_percent_of_their_mean_size": 2.4}, "HSE06-D3 against r²SCAN+rVV10": {"on_each_member's_sign": {"agree": 3, "disagree": 0}, "on_each_pair's_order": {"agree": 3, "disagree": 0}, "mean_difference": -0.233, "mean_absolute_difference_as_percent_of_the_mean_size": 11.4, "mean_absolute_difference_in_changes_between_members_as_percent_of_their_mean_size": 4.9}, "ωB97M-V against r²SCAN+rVV10": {"on_each_member's_sign": {"agree": 3, "disagree": 0}, "on_each_pair's_order": {"agree": 3, "disagree": 0}, "mean_difference": -0.00667, "mean_absolute_difference_as_percent_of_the_mean_size": 0.3, "mean_absolute_difference_in_changes_between_members_as_percent_of_their_mean_size": 1.2}}}]}